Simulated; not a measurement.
{"formula": "CaLuIO6", "space_group": "P-31c", "property": "effective masses", "method": {"name": "r²SCAN without spin–orbit coupling or phonons, as the bare bands' conductivity masses, averaged over each edge's carriers at 300 K", "program": "The DFT code and BoltzTraP2 26.3.1", "known_error": "We have no test on bands as narrow as its holes', whose masses depend strongly on the functional, and whose real carriers often hop as small polarons, while in our tests the electrons' masses of 12 semiconductors were 8% off HSE06's."}, "notes": ["A carrier's mass is the harmonic mean over directions.", "The distance to the next band is the least at one k-point, among the states within 0.1 eV of the edge.", "r²SCAN puts lutetium's filled 4f level too high, so it may form the valence top here or mix into it, where a real crystal's doesn't.", "The remaining notes are on the crystal's structure and ground state.", "The gap in r²SCAN is typically 20 to 30% too narrow, by our tests."], "values": {"electron_mass_mₑ": 0.71, "electron_masses_by_direction_mₑ": {"in the ab plane": 0.65, "along c": 0.9}, "electron_density_of_states_mass_mₑ": 0.69, "effective_density_of_conduction_states_at_300_K_per_cm3": 1.4e+19, "conduction_bottom_at": "Γ", "distance_to_the_next_conduction_band_eV": 0.4, "hole_mass_mₑ": 6.8, "hole_masses_by_direction_mₑ": {"in the ab plane": 5.2, "along c": 18}, "hole_density_of_states_mass_mₑ": 10, "effective_density_of_valence_states_at_300_K_per_cm3": 8.4e+20, "valence_top_at": "M", "distance_to_the_next_valence_band_eV": 0.0}, "structure": {"cell": {"a": 5.482, "c": 9.56}, "sites": [["Ca", "2b", 0, 0, 0], ["Lu", "2c", "1/3", "2/3", 0.25], ["I", "2d", "2/3", "1/3", 0.25], ["O", "12i", 0.045, 0.3872, 0.639]], "relaxed_in": "r²SCAN", "starting_structure": "a guess, made by putting other elements into another crystal's structure, and relaxing or resizing it with learned potentials"}, "ground_state": {"method": "r²SCAN", "program": "dft", "energy_above_hull_meV_per_atom": 10, "magnetic_order": "none"}, "run_times": {"this_property": ["r²SCAN single point with band energies, 2 runs (18 atoms, 48 k-points): 14 s (bands at 40 k-points) and 27 s (bands at 41 k-points) on 4 vCPUs (Intel Xeon).", "r²SCAN single point with band energies, 3 runs (18 atoms, 48 k-points): from 17 s to 68 s (both of those: bands at 320 k-points) on 16 vCPUs (Intel Xeon), summing to 1.9 min.", "BoltzTraP2, band interpolation and Boltzmann transport (18 atoms, 8 bands, 193 irreducible k-points): 6 s on 4 vCPUs (AMD EPYC).", "Together these used 34 vCPU-minutes."]}}